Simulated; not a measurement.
{"series": "Paramagnetic pairs with Ca on a site of Ga in β-Ga₂O₃, at the charge +1", "what_changes": "its partner (a small v is a vacancy)", "about": "These values are gathered from the members' own records, and the series may have further members that aren't given here. A pair of members is compared in the methods that have both. The methods disagree on it if two put it in opposite orders, each by more than any stated margin, and it's otherwise too close to tell if one is within that margin. Signs are counted likewise. A percentage is null where the mean size is within the margin. Agreement between methods doesn't show that they're right.", "quantities": [{"quantity": "the principal hyperfine coupling of ⁶⁹Ga, for the shell and along the axis where it's largest in HSE06, in MHz", "methods_and_checks": ["These are calculated by DFT in VASP, in HSE06, a dielectric-dependent PBE0, r²SCAN and PBEsol, all at HSE06's static structure, with no spin–orbit coupling. Even in the hybrids, a small isotropic part can be off by tens of per cent or more for that reason, as each record's tests on radicals show. Each cell has one k-point. For the same spin density a coupling goes as 1/S. Against measured couplings, HSE06's median error in size was 7% for nuclei other than transition-metal guests' own, which passed our check, and 39% for those, which missed it: d³ and d⁵ ions were too small, and the d⁷ and d⁸ ions of Co, Ni and Cu too large."], "members": [{"member": "Al_Ga, S = 1", "note": "on site 2 of Ga's 2 kinds (6 O at a mean 2.00 Å in the crystal) and site 2 of Ga's 2 kinds (6 O at a mean 2.00 Å in the crystal)", "HSE06": -39.5, "DD-PBE0": -39.2, "r²SCAN": -40.1, "PBEsol": -30.9}, {"member": "Cl_O, S = 1/2", "note": "on site 1 of O's 3 kinds (3 Ga at a mean 1.91 Å in the crystal) and site 2 of Ga's 2 kinds (6 O at a mean 2.00 Å in the crystal)", "HSE06": -83.8, "DD-PBE0": -83.3, "r²SCAN": -85.0, "PBEsol": -64.8}, {"member": "F_O, S = 1/2", "note": "on site 1 of O's 3 kinds (3 Ga at a mean 1.91 Å in the crystal) and site 2 of Ga's 2 kinds (6 O at a mean 2.00 Å in the crystal)", "HSE06": -76.7, "DD-PBE0": -76.3, "r²SCAN": -76.9, "PBEsol": -57.8}, {"member": "Fe_Ga, S = 3/2", "note": "on site 2 of Ga's 2 kinds (6 O at a mean 2.00 Å in the crystal) and site 2 of Ga's 2 kinds (6 O at a mean 2.00 Å in the crystal); another state is close", "HSE06": 8.34, "DD-PBE0": 8.78, "r²SCAN": 4.61, "PBEsol": 4.17}, {"member": "Ga_i, S = 1/2", "note": "on site 2 of Ga's 2 kinds (6 O at a mean 2.00 Å in the crystal); never the lowest charge", "HSE06": 2283.0, "DD-PBE0": 2297.0, "r²SCAN": 2208.0, "PBEsol": 1905.0}, {"member": "Ge_Ga, S = 1/2", "note": "on site 1 of Ga's 2 kinds (4 O at a mean 1.84 Å in the crystal) and site 2 of Ga's 2 kinds (6 O at a mean 2.00 Å in the crystal)", "HSE06": -76.6, "DD-PBE0": -76.2, "r²SCAN": -77.7, "PBEsol": -59.2}, {"member": "H_i, S = 1/2", "note": "on site 2 of Ga's 2 kinds (6 O at a mean 2.00 Å in the crystal)", "HSE06": -75.4, "DD-PBE0": -74.9, "r²SCAN": -75.7, "PBEsol": -57.5}, {"member": "Hf_Ga, S = 1/2", "note": "on site 2 of Ga's 2 kinds (6 O at a mean 2.00 Å in the crystal) and site 2 of Ga's 2 kinds (6 O at a mean 2.00 Å in the crystal)", "HSE06": -76.0, "DD-PBE0": -75.5, "r²SCAN": -76.4, "PBEsol": -57.2}, {"member": "In_Ga, S = 1", "note": "on site 2 of Ga's 2 kinds (6 O at a mean 2.00 Å in the crystal) and site 2 of Ga's 2 kinds (6 O at a mean 2.00 Å in the crystal)", "HSE06": -40.2, "DD-PBE0": -39.9, "r²SCAN": -40.7, "PBEsol": -31.4}, {"member": "Li_i, S = 1/2", "note": "on site 2 of Ga's 2 kinds (6 O at a mean 2.00 Å in the crystal)", "HSE06": -74.9, "DD-PBE0": -74.4, "r²SCAN": -75.3, "PBEsol": -57.1}, {"member": "Si_Ga, S = 1/2", "note": "on site 1 of Ga's 2 kinds (4 O at a mean 1.84 Å in the crystal) and site 2 of Ga's 2 kinds (6 O at a mean 2.00 Å in the crystal)", "HSE06": -77.2, "DD-PBE0": -76.7, "r²SCAN": -78.0, "PBEsol": -59.5}, {"member": "Sn_Ga, S = 1/2", "note": "on site 2 of Ga's 2 kinds (6 O at a mean 2.00 Å in the crystal) and site 2 of Ga's 2 kinds (6 O at a mean 2.00 Å in the crystal)", "HSE06": -77.4, "DD-PBE0": -76.9, "r²SCAN": -77.1, "PBEsol": -56.3}, {"member": "Ti_Ga, S = 1/2", "note": "on site 2 of Ga's 2 kinds (6 O at a mean 2.00 Å in the crystal) and site 2 of Ga's 2 kinds (6 O at a mean 2.00 Å in the crystal)", "HSE06": -76.3, "DD-PBE0": -75.8, "r²SCAN": -76.7, "PBEsol": -57.4}, {"member": "Zr_Ga, S = 1/2", "note": "on site 2 of Ga's 2 kinds (6 O at a mean 2.00 Å in the crystal) and site 2 of Ga's 2 kinds (6 O at a mean 2.00 Å in the crystal); a small coupling of Zr is rough", "HSE06": -76.0, "DD-PBE0": -75.6, "r²SCAN": -76.3, "PBEsol": -57.3}], "agreement": {"margin": 1.0, "all methods": {"on_each_member's_sign": {"agree": 14, "disagree": 0}, "on_each_pair's_order": {"agree": 60, "disagree": 2, "too_close_to_tell": 29}}, "DD-PBE0 against HSE06": {"on_each_member's_sign": {"agree": 14, "disagree": 0}, "on_each_pair's_order": {"agree": 70, "disagree": 0, "too_close_to_tell": 21}, "mean_difference": 1.41, "mean_absolute_difference_as_percent_of_the_mean_size": 0.6, "mean_absolute_difference_in_changes_between_members_as_percent_of_their_mean_size": 0.6}, "r²SCAN against HSE06": {"on_each_member's_sign": {"agree": 14, "disagree": 0}, "on_each_pair's_order": {"agree": 66, "disagree": 0, "too_close_to_tell": 25}, "mean_difference": -6.04, "mean_absolute_difference_as_percent_of_the_mean_size": 2.7, "mean_absolute_difference_in_changes_between_members_as_percent_of_their_mean_size": 3.2}, "PBEsol against HSE06": {"on_each_member's_sign": {"agree": 14, "disagree": 0}, "on_each_pair's_order": {"agree": 60, "disagree": 2, "too_close_to_tell": 29}, "mean_difference": -12.8, "mean_absolute_difference_as_percent_of_the_mean_size": 18.6, "mean_absolute_difference_in_changes_between_members_as_percent_of_their_mean_size": 17.4}}}, {"quantity": "the principal hyperfine coupling of ¹⁷O, for the shell and along the axis where it's largest in HSE06, in MHz", "methods_and_checks": ["These are calculated by DFT in VASP, in HSE06, a dielectric-dependent PBE0, r²SCAN and PBEsol, all at HSE06's static structure, with no spin–orbit coupling. Even in the hybrids, a small isotropic part can be off by tens of per cent or more for that reason, as each record's tests on radicals show. Each cell has one k-point. For the same spin density a coupling goes as 1/S. Against measured couplings, HSE06's median error in size was 7% for nuclei other than transition-metal guests' own, which passed our check, and 39% for those, which missed it: d³ and d⁵ ions were too small, and the d⁷ and d⁸ ions of Co, Ni and Cu too large."], "members": [{"member": "Al_Ga, S = 1", "note": "on site 2 of Ga's 2 kinds (6 O at a mean 2.00 Å in the crystal) and site 2 of Ga's 2 kinds (6 O at a mean 2.00 Å in the crystal)", "HSE06": -154.0, "DD-PBE0": -156.0, "r²SCAN": -154.0, "PBEsol": -91.2}, {"member": "Cl_O, S = 1/2", "note": "on site 1 of O's 3 kinds (3 Ga at a mean 1.91 Å in the crystal) and site 2 of Ga's 2 kinds (6 O at a mean 2.00 Å in the crystal)", "HSE06": -309.0, "DD-PBE0": -314.0, "r²SCAN": -312.0, "PBEsol": -181.0}, {"member": "F_O, S = 1/2", "note": "on site 1 of O's 3 kinds (3 Ga at a mean 1.91 Å in the crystal) and site 2 of Ga's 2 kinds (6 O at a mean 2.00 Å in the crystal)", "HSE06": -307.0, "DD-PBE0": -312.0, "r²SCAN": -302.0, "PBEsol": -175.0}, {"member": "Fe_Ga, S = 3/2", "note": "on site 2 of Ga's 2 kinds (6 O at a mean 2.00 Å in the crystal) and site 2 of Ga's 2 kinds (6 O at a mean 2.00 Å in the crystal); another state is close", "HSE06": -26.9, "DD-PBE0": -27.4, "r²SCAN": -28.2, "PBEsol": -20.6}, {"member": "Ga_i, S = 1/2", "note": "on site 2 of Ga's 2 kinds (6 O at a mean 2.00 Å in the crystal); never the lowest charge", "HSE06": -117.0, "DD-PBE0": -117.0, "r²SCAN": -117.0, "PBEsol": -105.0}, {"member": "Ge_Ga, S = 1/2", "note": "on site 1 of Ga's 2 kinds (4 O at a mean 1.84 Å in the crystal) and site 2 of Ga's 2 kinds (6 O at a mean 2.00 Å in the crystal)", "HSE06": -307.0, "DD-PBE0": -312.0, "r²SCAN": -308.0, "PBEsol": -178.0}, {"member": "H_i, S = 1/2", "note": "on site 2 of Ga's 2 kinds (6 O at a mean 2.00 Å in the crystal)", "HSE06": -307.0, "DD-PBE0": -312.0, "r²SCAN": -304.0, "PBEsol": -177.0}, {"member": "Hf_Ga, S = 1/2", "note": "on site 2 of Ga's 2 kinds (6 O at a mean 2.00 Å in the crystal) and site 2 of Ga's 2 kinds (6 O at a mean 2.00 Å in the crystal)", "HSE06": -306.0, "DD-PBE0": -311.0, "r²SCAN": -304.0, "PBEsol": -177.0}, {"member": "In_Ga, S = 1", "note": "on site 2 of Ga's 2 kinds (6 O at a mean 2.00 Å in the crystal) and site 2 of Ga's 2 kinds (6 O at a mean 2.00 Å in the crystal)", "HSE06": -154.0, "DD-PBE0": -157.0, "r²SCAN": -155.0, "PBEsol": -90.5}, {"member": "Li_i, S = 1/2", "note": "on site 2 of Ga's 2 kinds (6 O at a mean 2.00 Å in the crystal)", "HSE06": -309.0, "DD-PBE0": -314.0, "r²SCAN": -309.0, "PBEsol": -180.0}, {"member": "Si_Ga, S = 1/2", "note": "on site 1 of Ga's 2 kinds (4 O at a mean 1.84 Å in the crystal) and site 2 of Ga's 2 kinds (6 O at a mean 2.00 Å in the crystal)", "HSE06": -306.0, "DD-PBE0": -311.0, "r²SCAN": -308.0, "PBEsol": -177.0}, {"member": "Sn_Ga, S = 1/2", "note": "on site 2 of Ga's 2 kinds (6 O at a mean 2.00 Å in the crystal) and site 2 of Ga's 2 kinds (6 O at a mean 2.00 Å in the crystal)", "HSE06": -306.0, "DD-PBE0": -311.0, "r²SCAN": -302.0, "PBEsol": -174.0}, {"member": "Ti_Ga, S = 1/2", "note": "on site 2 of Ga's 2 kinds (6 O at a mean 2.00 Å in the crystal) and site 2 of Ga's 2 kinds (6 O at a mean 2.00 Å in the crystal)", "HSE06": -307.0, "DD-PBE0": -311.0, "r²SCAN": -304.0, "PBEsol": -176.0}, {"member": "Zr_Ga, S = 1/2", "note": "on site 2 of Ga's 2 kinds (6 O at a mean 2.00 Å in the crystal) and site 2 of Ga's 2 kinds (6 O at a mean 2.00 Å in the crystal); a small coupling of Zr is rough", "HSE06": -306.0, "DD-PBE0": -311.0, "r²SCAN": -304.0, "PBEsol": -177.0}], "agreement": {"margin": 1.0, "all methods": {"on_each_member's_sign": {"agree": 14, "disagree": 0}, "on_each_pair's_order": {"agree": 57, "disagree": 2, "too_close_to_tell": 32}}, "DD-PBE0 against HSE06": {"on_each_member's_sign": {"agree": 14, "disagree": 0}, "on_each_pair's_order": {"agree": 61, "disagree": 0, "too_close_to_tell": 30}, "mean_difference": -3.89, "mean_absolute_difference_as_percent_of_the_mean_size": 1.5, "mean_absolute_difference_in_changes_between_members_as_percent_of_their_mean_size": 1.9}, "r²SCAN against HSE06": {"on_each_member's_sign": {"agree": 14, "disagree": 0}, "on_each_pair's_order": {"agree": 59, "disagree": 0, "too_close_to_tell": 32}, "mean_difference": 0.764, "mean_absolute_difference_as_percent_of_the_mean_size": 0.8, "mean_absolute_difference_in_changes_between_members_as_percent_of_their_mean_size": 3.1}, "PBEsol against HSE06": {"on_each_member's_sign": {"agree": 14, "disagree": 0}, "on_each_pair's_order": {"agree": 59, "disagree": 2, "too_close_to_tell": 30}, "mean_difference": 103.0, "mean_absolute_difference_as_percent_of_the_mean_size": 41.0, "mean_absolute_difference_in_changes_between_members_as_percent_of_their_mean_size": 49.0}}}]}